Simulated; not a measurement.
{"material": "Fm-3m Cu(100) on C2/m Al₂O₃(100)", "family": "metals on semiconductors and insulators", "design": {"substrate": "Al2O3 C2/m", "film": "Cu", "fit": 1}, "method": "One abrupt interface between two stoichiometric slabs in vacuum, at 0 K, with the film strained to the substrate. Indices are on the axes of each space group's standard setting. Each crystal was relaxed beforehand in r²SCAN+rVV10 in VASP. The learned potential PET-MAD ranked its faces and endings, and with D3 chose the arrangement, and but for magnetic metals and some other magnets set the film's thinning and inner displacements and each slab's far face, which DFT holds as they are. r²SCAN+rVV10 in our DFT code (PAW, 480 eV, dipole correction) relaxed up to 6 Å on each side of the interface, and the same atoms of each slab alone, for up to three pairs of endings. The values are those of the pair with the highest work of separation less the cost of its two cuts, which is the potential's less what the bare slabs gain in DFT. Band edges are those of the unstrained bulk crystals in HSE06, plus any spin–orbit shift from r²SCAN in VASP, lined up by the atoms' potentials in each slab's middle, and followed to the interface along any field there.", "check_against_measurements": {"summary": "The barriers were compared with published measurements on 249 pairs, whatever face was measured and with a pair's two barriers related by its measured gap, and were 0.45 eV off for electrons and 0.53 for holes (root mean square), with the largest misses on wide gaps. Their differences between two substrates under one metal beat predicting none, though for electrons only narrowly without the gaps of over 5 eV, but those between two metals on one substrate didn't: they were 0.44 eV off against 0.38, though 70% of those measured at 0.2 eV or more had the right sign. The works were compared with those of 62 pairs, mostly from liquid drops on ceramics or glass and then raised by 28% (the median by which the solid metals' calculated surface energies exceed their liquids' measured surface tensions), and were 0.76 J/m² too high on average, most of all on nitrides, SiC and diamond, and their differences were worse than predicting none (1.04 against 0.54 J/m²). The dipole is unchecked. Where two metals' barriers were calculated to differ by 0.65 eV or more, the measured difference was typically a third of that, so a ranking of metals is the calculation's, and may not hold in real contacts. The 25 electron barriers that were calculated at 0.6 eV or less, with 1.5 eV or more for holes, were 0.5 eV too low on average. About a fifth of the library was added after this comparison: most of its magnets, ordered alloys and semimetals, every crystal of over 24 atoms, and those with Pr, Nd or a noble gas. Eleven electron barriers with those metals, seven of them Cr's, were then 0.77 eV off, or 0.43 without Cr on BN, which was 2.2 eV too low. Three more were stopped unfinished.", "properties": {"electron barrier": {"bar": "missed, with an error in a change of substrate of 0.63 eV, against a bar of 0.40 and 1.31 for predicting no change", "least_change_taken_as_resolved": "0.65 eV"}, "hole barrier": {"bar": "missed, with an error in a change of substrate of 0.80 eV, against a bar of 0.40 and 1.71 for predicting no change", "least_change_taken_as_resolved": "0.8 eV"}}, "failed": {"a barrier's change between two metals on one substrate": "an error of 0.44 eV, against a bar of 0.40 and 0.38 for predicting no change", "work of separation": "an error in a change of 1.04 J/m², against a bar of 0.45 and 0.54 for predicting no change"}}, "warnings": ["Nothing tests how far the two crystals would react in time, or whether this interface could be grown. Other faces, endings or oxygen contents can give very different values."], "caution": "Some of these results are doubtful; see the notes after them.", "substrate": {"formula": "Al2O3", "space_group": "C2/m", "lattice_lengths_A": [11.754, 2.903, 5.61], "face": "(100)", "cells_in_the_ending": 1, "outer_planes_before_relaxing": "AlO₂, Al at 0.9 Å, O₂ at 2.0 Å", "on_the_relaxed_bare_face": "each element's outermost atom lies at a depth of 0.0 Å for O and 0.3 Å for Al", "hse06_gap_eV": 6.64, "r2scan_rvv10_gap_without_spin_orbit_coupling_eV": 5.57, "spin_orbit_coupling_included": false, "bare_ionisation_energy_eV": 7.94, "bare_electron_affinity_eV": 1.3}, "film": {"formula": "Cu", "space_group": "Fm-3m", "lattice_lengths_A": [3.569, 3.569, 3.569], "face": "(100)", "cells_in_the_ending": 1, "outer_planes_before_relaxing": "Cu, Cu at 1.8 Å", "note": "The lattice lengths are the unstrained crystal's, and the bare levels the strained film's.", "bare_work_function_eV": 4.61}, "fit": "5 cells of Cu(100) on 2 of Al₂O₃(100), with [031] along [001], in 32.6 Å² and 115 atoms; the film is strained by +2.9% and −0.6% in the plane and −1.5% along its normal", "values": {"electron_barrier_eV": 2.55, "hole_barrier_eV": 4.08, "work_of_separation_J_per_m2": 0.62, "shortest_distance_across_A": 2.48, "interface_dipole_eV": 0.76}, "standard_errors": {}, "definitions": {"electron_barrier_eV": "The substrate's conduction edge less the Fermi level.", "hole_barrier_eV": "The Fermi level less the substrate's valence edge.", "work_of_separation_J_per_m2": "The energy to part the interface into two relaxed slabs, with the film still strained.", "shortest_distance_across_A": "The shortest distance between an atom of the substrate and one of the film.", "interface_dipole_eV": "How far joining raises the film's levels against the substrate's, from where a common vacuum level puts them."}, "search": ["the learned potential PET-MAD, with D3's dispersion, relaxed 32 placings, and has a work of separation of 0.82 J/m² for this one", "Al₂O₃ ends, before relaxing and in one cell of its face, in AlO₂, Al at 0.9 Å, O₂ at 2.0 Å"], "other_endings": [], "bonding": "shortest distance across 2.48 Å (Cu–O, the film's atom first); contacts within 1.17 times their covalent radii and 0.7 Å of both atoms' shortest: Cu–Al 6.1 per nm² at 2.88–2.95 Å", "structure": {"cell_A": [[0.0, 5.61, 0.0], [-5.806, 0.0, 0.0], [0.0, 0.0, 48.0]], "symbols": "O O Al Al O O Al Al O O O O Al Al O O Al Al O O O O Al Al O O Al Al O O O O Al Al O O Al Al O O O O Al Al O O Al Al O O O O Al Al O O Al Al O O O O Al Al O O Al Al O O O O Al Al O O Al Al O O Cu Cu Cu Cu Cu Cu Cu Cu Cu Cu Cu Cu Cu Cu Cu Cu Cu Cu Cu Cu Cu Cu Cu Cu Cu Cu Cu Cu Cu Cu Cu Cu Cu Cu Cu", "substrate_atoms": 80, "positions_from_the_learned_potential_A": [[-1.45, 1.14, 7.18], [-1.45, 4.31, 7.21], [-2.9, 5.53, 7.44], [-1.45, 2.72, 8.02], [-2.9, 2.7, 9.04], [-2.9, 5.56, 9.26], [-1.45, 5.52, 10.23], [-2.9, 2.8, 10.92], [-1.45, 3.97, 11.01], [-1.45, 1.45, 11.12], [-2.9, 2.64, 12.87], [-0.0, 0.11, 12.99], [-1.45, 1.28, 13.04], [-2.9, 4.16, 13.8], [-1.45, 4.11, 14.78], [-1.45, 1.41, 14.89], [-2.9, 1.36, 15.88], [-1.45, 4.23, 16.64], [-2.9, 5.41, 16.69], [-0.0, 2.88, 16.81], [-1.45, 4.06, 18.57], [-1.45, 1.53, 18.7], [-2.9, 2.71, 18.74], [-1.45, 5.59, 19.51], [-2.9, 5.54, 20.49], [-2.9, 2.83, 20.6], [-1.45, 2.78, 21.58], [-2.9, 0.05, 22.35], [-1.45, 1.23, 22.39], [-1.45, 4.31, 22.52], [-2.91, 5.48, 24.28], [-5.8, 2.97, 24.4], [-1.45, 4.14, 24.43], [-2.91, 1.41, 25.18], [-1.45, 1.37, 26.15], [-1.45, 4.24, 26.33], [-0.0, 4.22, 27.31], [-1.45, 1.4, 27.97], [-0.03, 2.65, 28.15], [-5.8, 0.18, 28.18], [-4.35, 1.14, 7.18], [-4.35, 4.31, 7.21], [-5.81, 5.53, 7.44], [-4.35, 2.72, 8.02], [-5.81, 2.7, 9.04], [-5.8, 5.56, 9.26], [-4.35, 5.52, 10.23], [-5.8, 2.8, 10.92], [-4.35, 3.97, 11.01], [-4.35, 1.45, 11.12], [-5.81, 2.64, 12.87], [-2.9, 0.11, 12.99], [-4.35, 1.28, 13.04], [0.0, 4.16, 13.8], [-4.35, 4.11, 14.78], [-4.35, 1.41, 14.89], [0.0, 1.36, 15.88], [-4.35, 4.23, 16.64], [0.0, 5.41, 16.69], [-2.9, 2.88, 16.81], [-4.35, 4.06, 18.57], [-4.35, 1.53, 18.7], [0.0, 2.71, 18.74], [-4.35, 5.59, 19.51], [0.0, 5.54, 20.49], [0.0, 2.83, 20.6], [-4.35, 2.78, 21.58], [0.0, 0.05, 22.35], [-4.35, 1.23, 22.39], [-4.35, 4.31, 22.52], [-5.8, 5.48, 24.28], [-2.9, 2.97, 24.41], [-4.35, 4.14, 24.43], [-5.8, 1.41, 25.17], [-4.35, 1.37, 26.17], [-4.36, 4.24, 26.34], [-2.9, 4.2, 27.31], [-4.35, 1.4, 28.01], [-2.91, 2.62, 28.13], [-2.87, 0.14, 28.19], [-0.96, 2.99, 40.82], [-5.03, 2.43, 39.12], [-0.96, 2.99, 37.37], [-5.02, 2.43, 35.64], [-0.96, 2.99, 33.93], [-5.05, 2.4, 32.18], [-0.94, 2.98, 30.43], [-4.45, 4.11, 40.82], [-2.7, 3.55, 39.12], [-4.44, 4.11, 37.37], [-2.7, 3.55, 35.64], [-4.45, 4.11, 33.9], [-2.66, 3.57, 32.17], [-4.45, 4.1, 30.57], [-5.61, 0.75, 40.82], [-3.86, 0.18, 39.12], [-5.6, 0.75, 37.37], [-3.86, 0.18, 35.64], [-5.61, 0.74, 33.93], [-3.86, 0.2, 32.18], [-5.59, 0.71, 30.43], [-3.28, 1.87, 40.82], [-1.54, 1.31, 39.12], [-3.28, 1.87, 37.37], [-1.54, 1.31, 35.64], [-3.28, 1.88, 33.92], [-1.53, 1.3, 32.16], [-3.3, 1.91, 30.5], [-2.12, 5.23, 40.82], [-0.38, 4.67, 39.12], [-2.12, 5.23, 37.37], [-0.38, 4.67, 35.64], [-2.13, 5.24, 33.93], [-0.42, 4.68, 32.16], [-2.17, 5.26, 30.41]], "relaxed_positions_A": [[-1.45, 1.14, 7.18], [-1.45, 4.31, 7.21], [-2.9, 5.53, 7.44], [-1.45, 2.72, 8.02], [-2.9, 2.7, 9.04], [-2.9, 5.56, 9.26], [-1.45, 5.52, 10.23], [-2.9, 2.8, 10.92], [-1.45, 3.97, 11.01], [-1.45, 1.45, 11.12], [-2.9, 2.64, 12.87], [0.0, 0.11, 12.99], [-1.45, 1.28, 13.04], [-2.9, 4.16, 13.8], [-1.45, 4.11, 14.78], [-1.45, 1.41, 14.89], [-2.9, 1.36, 15.88], [-1.45, 4.23, 16.64], [-2.9, 5.41, 16.69], [0.0, 2.88, 16.81], [-1.45, 4.06, 18.57], [-1.45, 1.53, 18.7], [-2.9, 2.71, 18.74], [-1.45, 5.59, 19.51], [-2.9, 5.54, 20.49], [-2.9, 2.83, 20.6], [-1.45, 2.78, 21.58], [-2.9, 0.05, 22.35], [-1.45, 1.23, 22.39], [-1.45, 4.31, 22.52], [-2.9, 5.48, 24.27], [-5.8, 2.97, 24.38], [-1.45, 4.14, 24.45], [-2.9, 1.41, 25.18], [-1.45, 1.37, 26.15], [-1.45, 4.24, 26.32], [-0.0, 4.22, 27.32], [-1.45, 1.4, 27.99], [-0.02, 2.65, 28.14], [-5.8, 0.18, 28.18], [-4.35, 1.14, 7.18], [-4.35, 4.31, 7.21], [-5.81, 5.53, 7.44], [-4.35, 2.72, 8.02], [-5.81, 2.7, 9.04], [-5.8, 5.56, 9.26], [-4.35, 5.52, 10.23], [-5.8, 2.8, 10.92], [-4.35, 3.97, 11.01], [-4.35, 1.45, 11.12], [-5.81, 2.64, 12.87], [-2.9, 0.11, 12.99], [-4.35, 1.28, 13.04], [0.0, 4.16, 13.8], [-4.35, 4.11, 14.78], [-4.35, 1.41, 14.89], [0.0, 1.36, 15.88], [-4.35, 4.23, 16.64], [0.0, 5.41, 16.69], [-2.9, 2.88, 16.81], [-4.35, 4.06, 18.57], [-4.35, 1.53, 18.7], [0.0, 2.71, 18.74], [-4.35, 5.59, 19.51], [0.0, 5.54, 20.49], [0.0, 2.83, 20.6], [-4.35, 2.78, 21.58], [0.0, 0.05, 22.35], [-4.35, 1.23, 22.39], [-4.35, 4.31, 22.52], [-5.8, 5.48, 24.27], [-2.9, 2.97, 24.39], [-4.35, 4.14, 24.45], [-5.8, 1.41, 25.18], [-4.36, 1.37, 26.16], [-4.36, 4.24, 26.33], [-2.9, 4.21, 27.32], [-4.35, 1.41, 28.01], [-2.91, 2.62, 28.13], [-2.88, 0.16, 28.18], [-0.97, 3.0, 41.01], [-5.03, 2.43, 39.32], [-0.96, 3.0, 37.57], [-5.03, 2.43, 35.84], [-0.96, 2.99, 34.09], [-5.03, 2.41, 32.33], [-0.95, 2.98, 30.61], [-4.45, 4.12, 41.01], [-2.71, 3.56, 39.32], [-4.45, 4.12, 37.57], [-2.71, 3.56, 35.84], [-4.45, 4.11, 34.08], [-2.68, 3.57, 32.33], [-4.45, 4.11, 30.7], [-5.61, 0.75, 41.01], [-3.87, 0.19, 39.32], [-5.61, 0.75, 37.57], [-3.87, 0.19, 35.84], [-5.61, 0.75, 34.09], [-3.87, 0.2, 32.33], [-5.6, 0.72, 30.59], [-3.29, 1.87, 41.01], [-1.55, 1.31, 39.32], [-3.29, 1.87, 37.57], [-1.54, 1.31, 35.84], [-3.28, 1.88, 34.08], [-1.54, 1.31, 32.32], [-3.29, 1.9, 30.64], [-2.13, 5.24, 41.01], [-0.39, 4.68, 39.32], [-2.13, 5.24, 37.57], [-0.38, 4.68, 35.84], [-2.13, 5.24, 34.09], [-0.41, 4.68, 32.33], [-2.16, 5.26, 30.59]], "largest_force_eV_per_A": 0.075}, "notes_on_the_results": {"known_limit": "Against measurements of liquid metals on crystals with a gap, this method's works of separation did worse than predicting no change. They are those of ideal, clean faces, and can be many times the measured ones, above all on diamond, SiC and nitrides. Our DFT code often warns that a k-mesh, which is shifted off Γ, lacks the crystal's symmetry. For 107 bulk crystals with that warning, the HSE06 gaps were within 0.1 eV of VASP's. Its effect on the slabs is untested. "}, "run_times": ["structure search with the learned potential PET-MAD and D3 (115 atoms): 334 s on 16 vCPUs (AMD EPYC).", "r²SCAN+rVV10 potentials and edges of a bulk crystal in our DFT code (10 atoms): 5 s on 16 vCPUs (Intel Xeon).", "HSE06 band edges of a bulk crystal in our DFT code (10 atoms): 27 s on 16 vCPUs (Intel Xeon).", "r²SCAN+rVV10 relaxation of a slab in our DFT code, 3 runs (35 to 115 atoms): 41 to 934 s each on 16 vCPUs (AMD EPYC).", "r²SCAN+rVV10 single point of a slab in our DFT code, 3 runs (35 to 115 atoms): 47 to 261 s each on 16 vCPUs (AMD EPYC)."]}